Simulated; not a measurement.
{"formula": "Pd6Ag5S", "space_group": "Immm", "property": "orbital make-up of the electronic states", "method": {"name": "r²SCAN, with Löwdin's projections of the states", "program": "our DFT code", "known_error": "In our tests on 61 crystals, our DFT code and VASP agreed within 0.05 eV on a centre and 1 point on a share nine times in ten, but another choice of orbitals often changes a share by 10 to 60% of itself, and typically moves a centre by 0.1 eV, or by 0.3 for an early metal's d and 0.7 for a metal's p."}, "notes": ["Our DFT code projects the states on free atoms' orbitals, made orthogonal by Löwdin's method, and our own script averages over energy, so counts and shares are approximate.", "A shell's centre is the mean energy of the middle 80% of its filled states, over all its element's atoms, and its marks are the means around their 10% and 90% points. Its count includes its share of the bonds, so a formally empty shell has one too.", "Energies are from the Fermi level, and states are counted down to −12 eV, or −17 for S 3p. A shell may have gaps between its marks, so its centre is a mean and needn't be a level. Weight in a distant band can pull a mark far out, and the centre too.", "Densities of states are of both spins, and are converged to about 5%, except beside narrow peaks and in dips. Those at the Fermi level are averaged over about 0.1 eV, so beside a steep edge they take in its tail.", "The rest of the states lies in shells that aren't named, such as most elements' outer s, or in no orbital, as between the atoms. Most metals' empty p shells aren't projected on, so their neighbours' counts and shares take in part of that weight."], "structure": {"cell": {"a": 4.377, "b": 6.941, "c": 12.532}, "sites": [["Pd", "4g", 0, 0.2972, 0], ["Pd", "8l", 0, 0.2151, 0.3501], ["Ag", "2b", 0, 0.5, 0.5], ["Ag", "4i", 0, 0, 0.1525], ["Ag", "4j", 0.5, 0, 0.2975], ["S", "2c", 0.5, 0.5, 0]], "relaxed_in": "r²SCAN", "starting_structure": "a guess, made by putting other elements into a known structure and scaling its cell"}, "values": {"filled_shells": {"Pd 4d": {"electrons_per_atom": 9.4, "centre_eV": -2.45, "lower_mark_eV": -4.9, "upper_mark_eV": -1.0}, "Ag 4d": {"electrons_per_atom": 9.9, "centre_eV": -4.33, "lower_mark_eV": -5.4, "upper_mark_eV": -2.3}, "S 3p": {"electrons_per_atom": 4.3, "centre_eV": -5.92, "lower_mark_eV": -7.1, "upper_mark_eV": -1.1}}, "states_at_the_fermi_level_per_eV_per_atom": 0.33, "mean_states_per_eV_per_atom_in_ranges_from_the_fermi_level": {"−1.5 to 0 eV": 1.02, "−0.3 to 0 eV": 0.37, "0 to 0.3 eV": 0.35, "0 to 1.5 eV": 0.29}, "shares_at_the_fermi_level_percent": {"Pd 4d": 51, "S 3p": 18, "Ag 4d": 6, "the rest": 25}, "states_at_the_fermi_level_per_eV_per_atom_of_its_element": {"Pd 4d": 0.34, "Ag 4d": 0.051, "S 3p": 0.7}}, "ground_state": {"method": "r²SCAN", "program": "our DFT code", "energy_above_hull_meV_per_atom": 48, "magnetic_order": "none"}, "notes_on_the_results": {"notes": ["Within 1.5 eV of the Fermi level the density of states, per eV and atom and averaged over about 0.1 eV, is highest (2.19) at −1.35 eV. Within 1.5 eV of the Fermi level it is lowest (0.15) at +1.05 eV."]}, "run_times": {"this_property": ["Our DFT code, r²SCAN single point with density of states (12 atoms, 9×9×9 k-mesh, 16×16×16 k-mesh for the density of states): 44 s on 16 vCPUs (AMD EPYC)."]}}